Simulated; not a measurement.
{"material": "amorphous La₅₂Si₄₈ oxide", "family": "silicate, aluminate and oxynitride glasses", "design": {"Al": 0, "Mg": 0, "Sr": 0, "La": 52, "Y": 0, "Sc": 0, "Ta": 0, "Ti": 0, "nitrogen": 0}, "nominal_atomic_percent": {"La": 18.98, "Si": 17.52, "O": 63.5}, "method": "One small cell of this glass, which a learned potential quenched from the melt. r²SCAN in the DFT code relaxed the atoms without spin, in a cell whose volume the potential had set, and HSE06 was run on the result. A gap lies between a cell's highest filled and lowest empty levels at Γ, so tail and defect states count. The formation energy is from the elements' crystals and O₂ and N₂ molecules, with no correction. The quench is many orders of magnitude faster than any real melt's, and the glass has no hydrogen or pores, so a deposited film may be denser or lighter. This composition may crystallise or unmix when it is really melted.", "check_against_measurements": "None of these values has been checked against measurements.", "atoms_in_the_cell": {"La": 16, "O": 52, "Si": 14}, "shows_crystalline_order": false, "formation_energy_ev_per_atom": -3.386, "r2scan_gap_ev": 4.637, "hse06_gap_ev": 5.813, "relaxation": {"converged": true, "steps": 7, "energy_change_ev": -0.119, "largest_force_left_ev_per_angstrom": 0.02}, "structure_from_the_learned_potential": {"cubic_cell_side_angstrom": 10.693, "positions_angstrom": {"La": [[3.295, 9.037, 8.811], [1.49, 3.119, 7.554], [10.642, 0.711, 2.286], [6.442, 6.177, 10.258], [5.072, 1.977, 8.311], [3.826, 4.114, 3.5], [6.007, 6.922, 5.603], [6.708, 0.888, 3.405], [9.21, 1.307, 6.437], [3.583, 8.695, 2.062], [3.148, 0.22, 5.399], [8.987, 4.122, 2.79], [9.239, 7.671, 7.57], [9.745, 7.977, 0.765], [1.748, 7.375, 5.343], [8.278, 2.039, 10.463]], "O": [[1.776, 7.399, 1.106], [0.943, 4.674, 9.602], [0.844, 1.539, 5.749], [3.87, 0.507, 9.942], [2.383, 6.154, 3.325], [6.153, 9.589, 2.298], [1.461, 0.015, 9.403], [5.266, 6.409, 8.187], [2.565, 9.165, 3.916], [3.109, 1.448, 7.377], [10.099, 8.249, 5.311], [9.932, 10.452, 0.03], [1.82, 3.936, 5.24], [5.46, 2.623, 2.278], [5.198, 8.546, 10.409], [7.812, 8.175, 3.908], [10.5, 6.016, 2.186], [5.895, 2.937, 10.27], [3.658, 4.15, 8.022], [7.65, 8.276, 9.522], [5.185, 2.311, 5.153], [5.372, 9.918, 5.478], [5.899, 4.757, 4.613], [7.409, 8.74, 6.578], [7.751, 2.815, 4.613], [6.987, 0.758, 6.973], [8.069, 5.879, 6.357], [10.389, 3.147, 0.83], [0.629, 6.028, 7.288], [6.773, 3.667, 6.938], [2.008, 2.435, 10.42], [8.857, 10.582, 4.506], [6.916, 0.158, 10.063], [8.099, 5.09, 8.869], [0.192, 7.301, 9.495], [2.393, 1.965, 3.632], [7.506, 7.312, 1.483], [8.459, 1.575, 2.007], [2.618, 9.007, 6.761], [2.711, 6.5, 8.757], [10.14, 1.634, 8.832], [9.987, 9.915, 7.973], [10.008, 9.139, 2.757], [4.925, 4.939, 1.153], [7.432, 4.139, 1.111], [1.886, 4.596, 1.358], [2.123, 0.124, 1.238], [9.421, 3.576, 7.019], [10.558, 2.728, 3.684], [5.405, 7.341, 3.275], [3.691, 6.18, 6.196], [5.598, 9.664, 8.177]], "Si": [[10.508, 0.085, 9.221], [1.434, 6.084, 2.002], [3.861, 5.721, 7.756], [1.081, 3.701, 0.252], [5.85, 3.618, 1.061], [6.708, 8.105, 2.661], [8.177, 4.565, 7.33], [9.222, 9.013, 4.194], [1.217, 2.616, 4.552], [2.424, 0.827, 10.526], [6.427, 9.379, 9.676], [1.083, 6.148, 8.822], [6.392, 9.969, 6.731], [6.393, 3.38, 5.332]]}}, "structure_relaxed_by_dft": {"cubic_cell_side_angstrom": 10.693, "positions_angstrom": {"La": [[3.27, 9.028, 8.819], [1.532, 3.105, 7.563], [10.676, 0.716, 2.322], [6.427, 6.191, 10.232], [5.093, 1.975, 8.352], [3.829, 4.096, 3.45], [5.996, 6.926, 5.593], [6.696, 0.866, 3.414], [9.218, 1.319, 6.412], [3.599, 8.594, 2.094], [3.171, 0.243, 5.407], [8.962, 4.124, 2.863], [9.218, 7.668, 7.56], [9.761, 8.011, 0.745], [1.736, 7.37, 5.332], [8.293, 2.026, 10.494]], "O": [[1.742, 7.402, 1.064], [0.934, 4.658, 9.593], [0.899, 1.532, 5.768], [3.89, 0.529, 9.988], [2.437, 6.21, 3.261], [6.201, 9.565, 2.307], [1.478, 0.024, 9.403], [5.246, 6.421, 8.172], [2.596, 9.155, 3.924], [3.141, 1.436, 7.409], [10.111, 8.263, 5.314], [9.942, 10.479, 0.036], [1.836, 3.939, 5.233], [5.443, 2.588, 2.234], [5.211, 8.536, 10.429], [7.83, 8.124, 3.917], [10.52, 6.005, 2.218], [5.939, 3.028, 10.24], [3.659, 4.157, 8.012], [7.655, 8.298, 9.507], [5.127, 2.306, 5.16], [5.399, 9.971, 5.473], [5.869, 4.733, 4.593], [7.385, 8.726, 6.586], [7.698, 2.787, 4.648], [7.015, 0.756, 7.008], [8.055, 5.867, 6.27], [10.412, 3.128, 0.844], [0.622, 5.988, 7.278], [6.71, 3.696, 6.943], [2.03, 2.447, 10.421], [8.825, 10.559, 4.488], [6.901, 0.171, 10.063], [8.071, 5.204, 8.795], [0.153, 7.264, 9.479], [2.348, 1.961, 3.594], [7.552, 7.308, 1.469], [8.478, 1.603, 2.04], [2.63, 9.011, 6.754], [2.69, 6.514, 8.751], [10.144, 1.634, 8.816], [10.016, 9.894, 7.997], [10.03, 9.124, 2.766], [4.923, 4.937, 1.185], [7.436, 4.14, 1.168], [1.896, 4.603, 1.349], [2.093, 0.14, 1.251], [9.359, 3.571, 7.035], [10.519, 2.714, 3.76], [5.436, 7.31, 3.237], [3.667, 6.183, 6.19], [5.578, 9.659, 8.176]], "Si": [[10.523, 0.098, 9.222], [1.439, 6.094, 1.976], [3.848, 5.732, 7.748], [1.092, 3.7, 0.25], [5.855, 3.628, 1.062], [6.747, 8.08, 2.651], [8.133, 4.589, 7.292], [9.218, 8.997, 4.192], [1.224, 2.615, 4.562], [2.431, 0.833, 10.54], [6.42, 9.383, 9.682], [1.07, 6.128, 8.811], [6.394, 9.98, 6.743], [6.338, 3.367, 5.347]]}}, "run_times": ["a learned potential's quench at 7 K/ps in LAMMPS, 4 melts to a run, 4 runs (400 atoms): 2,274 to 2,333 s each on 4 vCPUs (Intel Xeon).", "a learned potential's quench of 6 small cells in LAMMPS (82 atoms): 184 s on 4 vCPUs (AMD EPYC).", "r²SCAN relaxation, 6 runs (77 to 82 atoms): 36 to 179 s each on 16 vCPUs (AMD EPYC, Intel Xeon).", "r²SCAN single point, 6 runs (77 to 82 atoms): 8 to 16 s each on 16 vCPUs (AMD EPYC, Intel Xeon).", "HSE06 single point, 6 runs (77 to 82 atoms): 20 to 63 s each on 16 vCPUs (AMD EPYC, Intel Xeon)."]}